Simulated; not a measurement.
{"formula": "CuCo4GaS8", "space_group": "F-43m", "property": "Seebeck coefficient against doping and temperature", "of": {"carriers": "holes"}, "method": {"name": "Boltzmann equation at a constant relaxation time, on HSE06's bands with spin–orbit coupling, as our own script fitted them to its levels and r²SCAN's", "program": "The DFT code and BoltzTraP2 26.3.1", "known_error": "In our tests on 16 doped crystals with gaps under 1 eV in r²SCAN, it missed 66 measured coefficients by 20 μV/K in the median, and nine in ten by under 70."}, "notes": ["BoltzTraP2 interpolated the bands from 78 k-points that symmetry leaves distinct, and misses further points near the edges by about 2 meV.", "Each mass is that of one parabolic band with as many holes and the same conductivity or Seebeck coefficient.", "While one sign of carrier conducts, the coefficient depends on how the relaxation time changes with energy, and not on its length. The second set of values has scattering in proportion to the density of states, which in doped crystals missed measurements by more, nearly always falling short, and sometimes had the wrong sign.", "Doping only moves the Fermi level in the static crystal's bands, which is crude at 10²¹ per cm³. Phonon drag and polarons are left out, and whether the crystal can be so doped or so heated isn't calculated.", "The remaining notes are on the crystal's structure and ground state.", "r²SCAN puts Cu's and Ag's filled d levels too high, so such a compound's gap is typically 0.6 to 1.1 eV too narrow, and can close."], "caution": "Some of these results are doubtful; see the notes after them.", "structure": {"cell": {"a": 9.534}, "sites": [["Cu", "4a", 0, 0, 0], ["Co", "16e", 0.6277, 0.6277, 0.6277], ["Ga", "4c", 0.25, 0.25, 0.25], ["S", "16e", 0.3886, 0.3886, 0.3886], ["S", "16e", 0.8615, 0.8615, 0.8615]], "relaxed_in": "r²SCAN", "starting_structure": "a guess, made by putting other elements into another crystal's structure, and relaxing or resizing it with learned potentials"}, "values": {"net_doping_per_cm3": [1e+18, 1e+19, 1e+20, 1e+21], "seebeck_coefficient_microvolt_per_K": {"300 K": [618, 421, 231, 89], "600 K": [721, 523, 327, 148], "900 K": [768, 572, 375, 184]}, "seebeck_coefficient_with_scattering_by_density_of_states_microvolt_per_K": {"300 K": [561, 363, 175, 67], "600 K": [664, 467, 274, 114], "900 K": [719, 523, 327, 147]}, "conductivity_over_relaxation_time_1e18_per_ohm_m_s": {"300 K": [0.017, 0.17, 1.7, 17], "600 K": [0.017, 0.17, 1.7, 18], "900 K": [0.017, 0.17, 1.7, 18]}, "undoped_seebeck_coefficient_microvolt_per_K": {"900 K": -329}, "undoped_seebeck_coefficient_with_scattering_by_density_of_states_microvolt_per_K": {"900 K": -162}, "undoped_conductivity_over_relaxation_time_1e18_per_ohm_m_s": {"900 K": 0.0014}, "undoped_carriers_of_each_sign_per_cm3": {"900 K": 2.8e+16}, "fermi_level_below_the_valence_band_top_eV": {"300 K": [-0.12, -0.06, 0.01, 0.13], "600 K": [-0.3, -0.18, -0.05, 0.11], "900 K": [-0.49, -0.32, -0.13, 0.08]}, "conductivity_mass_in_electron_masses": {"300 K": [1.7, 1.7, 1.7, 1.6], "600 K": [1.6, 1.6, 1.6, 1.6], "900 K": [1.6, 1.6, 1.6, 1.6]}, "seebeck_mass_in_electron_masses": {"300 K": [2.6, 2.6, 2.7, 3.1], "600 K": [2.9, 2.9, 2.9, 3.0], "900 K": [2.9, 2.9, 2.8, 2.8]}, "highest_power_factor_over_relaxation_time_1e10_W_per_m_K2_s": {"300 K": 14, "600 K": 39, "900 K": 60}, "doping_at_that_power_factor_per_cm3": {"300 K": 9e+20, "600 K": 1e+21, "900 K": 1e+21}, "seebeck_coefficient_at_that_power_factor_microvolt_per_K": {"300 K": 97, "600 K": 148, "900 K": 184}, "with_a_coefficient_of_at_least_100_microvolt_per_K": {"highest_power_factor_over_relaxation_time_1e10_W_per_m_K2_s": {"300 K": 14}, "doping_at_that_power_factor_per_cm3": {"300 K": 8e+20}, "seebeck_coefficient_at_that_power_factor_microvolt_per_K": {"300 K": 101}}, "gap_of_these_bands_eV": 1.56}, "ground_state": {"method": "r²SCAN", "program": "dft", "energy_above_hull_meV_per_atom": 0, "magnetic_order": "none"}, "notes_on_the_results": {"notes": ["The bands are r²SCAN's, corrected by a fit to HSE06's own levels at 33 k-points. Near the edges the fit misses a point that is left out of it by about 7 meV, on average.", "The bands have a gap of 1.56 eV, against a gap of 0.88 eV in r²SCAN with spin–orbit coupling.", "Within 0.3 eV of their top, the valence bands have maxima at Γ (one valley, shared by 2 bands) and at Γ (one valley, 0.08 eV lower).", "The undoped values hang on the gap, and the coefficient above all on the assumption that electrons and holes have the same relaxation time. At 900 K they hold only for a perfect crystal, since a real one's defects can outnumber so few carriers. At 300 and 600 K the gap is too wide for the sums to give them.", "The highest power factor is sought among the dopings of 10¹⁷ to 10²¹ per cm³ that give the coefficient the carriers' own sign, and leave the Fermi level within 0.5 eV of the gap. At 600 and 900 K it is still rising at one of those limits. At 300 K its coefficient is under 100 μV/K in size, so the carriers' own conduction of heat would leave a poor thermoelectric."]}, "run_times": {"this_property": ["r²SCAN+SOC single point with band energies, 6 runs (14 atoms, 5×5×5 k-mesh): from 17 s (bands at 4 k-points) to 89 s (bands at 96 k-points) on 16 vCPUs, summing to 3.3 min.", "Gaussian-process model of a hybrid's correction to the bands, 3 runs: 1 to 2 s each on 4 vCPUs (AMD EPYC), summing to 4 s.", "HSE06+SOC single point with band energies, 2 runs (14 atoms, 16 k-points, light settings): 3.8 min (bands at 12 k-points) and 5.7 min (bands at 18 k-points) on 16 vCPUs (Intel Xeon).", "BoltzTraP2, band interpolation and Boltzmann transport (14 atoms, 24 bands, 78 irreducible k-points): 10 s on 4 vCPUs (AMD EPYC).", "BoltzTraP2, band interpolation and search for valleys (14 atoms, 24 bands, 78 irreducible k-points): 3 s on 4 vCPUs (AMD EPYC).", "Together these used 3.4 vCPU-hours."]}}